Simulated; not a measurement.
{"material": "Fd-3m Si(111) on P6₃/mmc Li₃P(0001)", "family": "junctions of semiconductors and insulators", "design": {"substrate": "Li3P", "film": "Si", "fit": 1}, "method": "One abrupt interface between two stoichiometric slabs in vacuum, at 0 K, with the film strained to the substrate. Indices are on the axes of each space group's standard setting. Each crystal was relaxed beforehand in r²SCAN+rVV10 in VASP. The learned potential PET-MAD ranked its faces and endings, and with D3 chose the arrangement, and but for magnetic metals and some other magnets set the film's thinning and inner displacements and each slab's far face, which DFT holds as they are. r²SCAN+rVV10 in our DFT code (PAW, 480 eV, dipole correction) relaxed up to 6 Å on each side of the interface, and the same atoms of each slab alone, for up to three pairs of endings. The values are those of the pair with the highest work of separation less the cost of its two cuts, which is the potential's less what the bare slabs gain in DFT. Band edges are those of the unstrained bulk crystals in HSE06, plus any spin–orbit shift from r²SCAN in VASP, lined up by the atoms' potentials in each slab's middle, and followed to the interface along any field there.", "check_against_measurements": {"summary": "The valence offsets were compared with published measurements on 103 pairs, whatever face was measured, and the conduction offsets on 40, many of them derived from measured gaps. They were 0.91 and 0.93 eV off (root mean square). Half of the valence offsets were within 0.38 eV, but 19 missed by over 1 eV, and the worst by 3.9 eV. Sorted afterwards, those with a face that is said to be made neutral by a partly filled plane, or with a warning of a field, did no better than predicting no change, and those with a gap of over 6 eV were about 1.2 eV off. The work and the dipole are unchecked. About a fifth of the library was added after this comparison: most of its magnets, ordered alloys and semimetals, every crystal of over 24 atoms, and those with Pr, Nd or a noble gas.", "properties": {"valence offset": {"bar": "missed, with a mean error in a change of 0.92 eV, against a bar of 0.35 and 1.76 for predicting no change", "least_change_taken_as_resolved": "0.95 eV"}, "conduction offset": {"bar": "missed, with a mean error in a change of 0.70 eV, against a bar of 0.35 and 1.42 for predicting no change", "least_change_taken_as_resolved": "0.95 eV"}}}, "known_limit": "Our DFT code often warns that a k-mesh, which is shifted off Γ, lacks the crystal's symmetry. For 107 bulk crystals with that warning, the HSE06 gaps were within 0.1 eV of VASP's. Its effect on the slabs is untested.", "warnings": ["Nothing tests how far the two crystals would react in time, or whether this interface could be grown. Other faces, endings or oxygen contents can give very different values."], "caution": "Some of these results are doubtful; see the notes after them.", "substrate": {"formula": "Li3P", "space_group": "P6_3/mmc", "lattice_lengths_A": [4.221, 4.221, 7.534], "face": "(0001)", "cells_in_the_ending": 1, "outer_planes_before_relaxing": "Li, LiP at 1.3 Å, Li at 2.5 Å", "on_the_relaxed_bare_face": "each element's outermost atom lies at a depth of 0.0 Å for Li and 1.1 Å for P", "hse06_gap_eV": 1.28, "r2scan_rvv10_gap_without_spin_orbit_coupling_eV": 1.05, "spin_orbit_coupling_included": false, "bare_ionisation_energy_eV": 3.39, "bare_electron_affinity_eV": 2.11}, "film": {"formula": "Si", "space_group": "Fd-3m", "lattice_lengths_A": [5.431, 5.431, 5.431], "face": "(111)", "cells_in_the_ending": 1, "outer_planes_before_relaxing": "Si, Si at 0.8 Å", "note": "The lattice lengths are the unstrained crystal's, and the bare levels the strained film's.", "hse06_gap_eV": 1.12, "r2scan_rvv10_gap_without_spin_orbit_coupling_eV": 0.72, "spin_orbit_coupling_included": false, "bare_ionisation_energy_eV": 5.33, "bare_electron_affinity_eV": 4.21}, "fit": "4 cells of Si(111) on 3 of Li₃P(0001), with [1-10] along [1-100], in 46.3 Å² and 140 atoms; the film is strained by −4.8% and −4.8% in the plane and +2.7% along its normal", "values": {"valence_offset_eV": 0.49, "conduction_offset_eV": 0.32, "work_of_separation_J_per_m2": 1.11, "shortest_distance_across_A": 2.26, "interface_dipole_eV": 2.43, "alignment": "staggered (type II), with the lower conduction edge in Li₃P and the higher valence edge in Si"}, "standard_errors": {}, "definitions": {"valence_offset_eV": "The film's valence edge less the substrate's.", "conduction_offset_eV": "The film's conduction edge less the substrate's.", "work_of_separation_J_per_m2": "The energy to part the interface into two relaxed slabs, with the film still strained.", "shortest_distance_across_A": "The shortest distance between an atom of the substrate and one of the film.", "interface_dipole_eV": "How far joining raises the film's levels against the substrate's, from where a common vacuum level puts them."}, "search": ["the learned potential PET-MAD, with D3's dispersion, relaxed 32 placings, and has a work of separation of 1.42 J/m² for this one", "Li₃P ends, before relaxing and in one cell of its face, in Li, LiP at 1.3 Å, Li at 2.5 Å", "Si ends, before relaxing and in one cell of its face, in Si, Si at 0.8 Å", "the far face of Si, away from the interface, is capped with hydrogen, which the count of atoms includes"], "other_endings": [], "bonding": "shortest distance across 2.26 Å (Si–P, the film's atom first); contacts within 1.17 times their covalent radii and 0.7 Å of both atoms' shortest: Si–P 2.2 per nm² at 2.26 Å, Si–Li 13.0 per nm² at 2.53–2.79 Å", "structure": {"cell_A": [[0.0, 7.311, 0.0], [-6.332, -3.656, 0.0], [0.0, 0.0, 61.44]], "symbols": "Li Li P Li Li Li P Li Li Li P Li Li Li P Li Li Li P Li Li Li P Li Li Li P Li Li Li P Li Li Li P Li Li Li P Li Li Li P Li Li Li P Li Li Li P Li Li Li P Li Li Li P Li Li Li P Li Li Li P Li Li Li P Li Si Si Si Si Si Si Si Si Si Si Si Si Si Si Si Si H Si Si Si Si Si Si Si Si Si Si Si Si Si Si Si Si H Si Si Si Si Si Si Si Si Si Si Si Si Si Si Si Si H Si Si Si Si Si Si Si Si Si Si Si Si Si Si Si Si H", "substrate_atoms": 72, "positions_from_the_learned_potential_A": [[-2.11, 1.22, 6.55], [-4.22, -0.0, 7.8], [-4.22, 2.44, 7.69], [-2.11, 1.22, 8.98], [-4.22, 2.44, 10.21], [-4.22, -0.0, 11.45], [-2.11, 1.22, 11.45], [-4.22, 2.44, 12.7], [-2.11, 1.22, 13.97], [-4.22, -0.0, 15.22], [-4.22, 2.44, 15.22], [-2.11, 1.22, 16.47], [-4.22, 2.44, 17.73], [-4.22, -0.0, 18.98], [-2.11, 1.22, 18.98], [-4.22, 2.44, 20.24], [-2.11, 1.22, 21.5], [-4.21, -0.01, 22.68], [-4.25, 2.43, 22.76], [-2.19, 1.19, 23.93], [-3.86, 2.76, 25.36], [-4.35, 0.08, 26.16], [-2.17, 1.14, 26.34], [-3.83, 1.5, 28.17], [-4.22, -2.44, 6.55], [-0.0, -0.0, 7.8], [-0.0, 2.44, 7.69], [-4.22, -2.44, 8.98], [-0.0, 2.44, 10.21], [0.0, 0.0, 11.45], [-4.22, -2.44, 11.45], [0.0, 2.44, 12.7], [-4.22, -2.44, 13.97], [0.0, 0.0, 15.22], [0.0, 2.44, 15.22], [-4.22, -2.44, 16.47], [0.0, 2.44, 17.73], [0.0, 0.0, 18.98], [-4.22, -2.44, 18.98], [0.0, 2.44, 20.24], [-4.22, -2.44, 21.5], [-0.0, 0.02, 22.77], [-0.01, 2.47, 22.76], [-4.24, -2.35, 23.92], [-0.1, 1.95, 25.36], [-6.2, -3.52, 27.39], [-4.18, -2.34, 26.34], [-5.34, -1.06, 28.16], [-6.33, 1.22, 6.55], [-2.11, 3.66, 7.8], [-2.11, -1.22, 7.69], [-0.0, 4.87, 8.98], [-2.11, -1.22, 10.21], [-2.11, 3.66, 11.45], [0.0, 4.87, 11.45], [-2.11, 6.09, 12.7], [0.0, 4.87, 13.97], [-2.11, 3.66, 15.22], [-2.11, 6.09, 15.22], [0.0, 4.87, 16.47], [-2.11, 6.09, 17.73], [-2.11, 3.66, 18.98], [0.0, 4.87, 18.98], [-2.11, 6.09, 20.24], [0.0, 4.87, 21.5], [-2.13, 3.65, 22.77], [-2.09, 6.08, 22.72], [-6.31, 1.21, 23.86], [-2.21, -1.16, 25.28], [-2.15, 3.48, 27.38], [-0.02, 4.9, 27.62], [-2.36, -1.07, 27.76], [-4.4, 1.31, 53.39], [-2.29, 1.31, 52.54], [-2.29, 1.31, 50.21], [-3.34, 3.14, 49.34], [-3.34, 3.14, 47.0], [-4.4, 1.31, 46.12], [-4.4, 1.31, 43.78], [-2.29, 1.31, 42.9], [-2.29, 1.31, 40.56], [-3.34, 3.14, 39.68], [-3.34, 3.14, 37.34], [-4.4, 1.31, 36.46], [-4.4, 1.31, 34.13], [-2.29, 1.32, 33.25], [-2.31, 1.36, 30.91], [-3.3, 3.21, 29.96], [-4.4, 1.31, 54.89], [-4.4, -2.35, 53.39], [-2.29, 4.97, 52.54], [-2.29, 4.97, 50.21], [-3.34, -0.52, 49.34], [-3.34, -0.52, 47.0], [-4.4, -2.34, 46.12], [-4.4, -2.34, 43.78], [-2.29, 4.97, 42.9], [-2.29, 4.97, 40.56], [-3.34, -0.52, 39.68], [-3.34, -0.52, 37.34], [-4.4, -2.34, 36.46], [-4.38, -2.35, 34.1], [-2.26, 4.99, 33.22], [-2.25, 5.03, 30.85], [-3.39, -0.46, 30.04], [-4.4, -2.34, 54.89], [-1.24, 3.14, 53.39], [-5.46, -0.52, 52.54], [-5.45, -0.52, 50.21], [-0.18, 4.96, 49.34], [-0.18, 4.97, 47.0], [-1.23, 3.14, 46.12], [-1.23, 3.14, 43.78], [-5.45, -0.52, 42.9], [-5.45, -0.52, 40.56], [-0.18, 4.97, 39.68], [-0.18, 4.97, 37.34], [-1.23, 3.14, 36.46], [-1.24, 3.15, 34.13], [-5.47, -0.52, 33.26], [-5.5, -0.58, 30.91], [-0.12, 4.95, 29.89], [-1.24, 3.14, 54.89], [-1.24, -0.52, 53.39], [-5.46, 3.14, 52.54], [-5.45, 3.14, 50.21], [-0.18, 1.31, 49.34], [-0.18, 1.31, 47.0], [-1.23, -0.52, 46.12], [-1.23, -0.52, 43.78], [-5.45, 3.14, 42.9], [-5.45, 3.14, 40.56], [-0.18, 1.31, 39.68], [-0.18, 1.31, 37.34], [-1.23, -0.52, 36.46], [-1.22, -0.5, 34.13], [-5.45, 3.13, 33.22], [-5.41, 3.14, 30.87], [-0.23, 1.26, 29.97], [-1.24, -0.52, 54.89]], "relaxed_positions_A": [[-2.11, 1.22, 6.55], [-4.22, -0.0, 7.8], [-4.22, 2.44, 7.69], [-2.11, 1.22, 8.98], [-4.22, 2.44, 10.21], [-4.22, 0.0, 11.45], [-2.11, 1.22, 11.45], [-4.22, 2.44, 12.7], [-2.11, 1.22, 13.97], [-4.22, 0.0, 15.22], [-4.22, 2.44, 15.22], [-2.11, 1.22, 16.47], [-4.22, 2.44, 17.73], [-4.22, 0.0, 18.98], [-2.11, 1.22, 18.98], [-4.22, 2.44, 20.24], [-2.11, 1.22, 21.5], [-4.21, -0.01, 22.72], [-4.25, 2.43, 22.79], [-2.19, 1.2, 23.95], [-3.87, 2.75, 25.41], [-4.37, 0.08, 26.17], [-2.18, 1.13, 26.37], [-3.84, 1.5, 28.18], [-4.22, -2.44, 6.55], [-0.0, -0.0, 7.8], [-0.0, 2.44, 7.69], [-4.22, -2.44, 8.98], [-0.0, 2.44, 10.21], [0.0, 0.0, 11.45], [-4.22, -2.44, 11.45], [0.0, 2.44, 12.7], [-4.22, -2.44, 13.97], [0.0, 0.0, 15.22], [0.0, 2.44, 15.22], [-4.22, -2.44, 16.47], [0.0, 2.44, 17.73], [0.0, 0.0, 18.98], [-4.22, -2.44, 18.98], [0.0, 2.44, 20.24], [-4.22, -2.44, 21.5], [-0.01, 0.02, 22.8], [-0.01, 2.46, 22.79], [-4.24, -2.36, 23.96], [-0.1, 1.97, 25.4], [-6.2, -3.53, 27.39], [-4.18, -2.33, 26.38], [-5.36, -1.05, 28.2], [-6.33, 1.22, 6.55], [-2.11, 3.66, 7.8], [-2.11, -1.22, 7.69], [-0.0, 4.87, 8.98], [-2.11, -1.22, 10.21], [-2.11, 3.66, 11.45], [0.0, 4.87, 11.45], [-2.11, 6.09, 12.7], [0.0, 4.87, 13.97], [-2.11, 3.66, 15.22], [-2.11, 6.09, 15.22], [0.0, 4.87, 16.47], [-2.11, 6.09, 17.73], [-2.11, 3.66, 18.98], [0.0, 4.87, 18.98], [-2.11, 6.09, 20.24], [0.0, 4.87, 21.5], [-2.13, 3.65, 22.8], [-2.09, 6.08, 22.74], [-6.32, 1.21, 23.91], [-2.21, -1.16, 25.29], [-2.14, 3.47, 27.38], [-0.03, 4.9, 27.63], [-2.36, -1.07, 27.77], [-4.38, 1.32, 53.41], [-2.27, 1.32, 52.56], [-2.27, 1.32, 50.22], [-3.32, 3.15, 49.35], [-3.32, 3.15, 47.01], [-4.38, 1.32, 46.14], [-4.38, 1.32, 43.79], [-2.27, 1.32, 42.92], [-2.27, 1.32, 40.57], [-3.32, 3.15, 39.7], [-3.32, 3.15, 37.35], [-4.38, 1.32, 36.48], [-4.39, 1.31, 34.14], [-2.28, 1.32, 33.28], [-2.31, 1.36, 30.95], [-3.29, 3.2, 29.96], [-4.38, 1.32, 54.9], [-4.38, -2.34, 53.41], [-2.27, 4.97, 52.56], [-2.27, 4.97, 50.22], [-3.32, -0.51, 49.35], [-3.32, -0.51, 47.01], [-4.38, -2.33, 46.14], [-4.38, -2.33, 43.79], [-2.27, 4.98, 42.92], [-2.27, 4.98, 40.57], [-3.32, -0.51, 39.7], [-3.32, -0.51, 37.35], [-4.38, -2.33, 36.48], [-4.37, -2.35, 34.11], [-2.25, 4.99, 33.23], [-2.25, 5.03, 30.87], [-3.39, -0.46, 30.04], [-4.38, -2.33, 54.9], [-1.22, 3.15, 53.41], [-5.44, -0.51, 52.56], [-5.43, -0.51, 50.22], [-0.16, 4.97, 49.35], [-0.16, 4.98, 47.01], [-1.21, 3.15, 46.14], [-1.21, 3.15, 43.79], [-5.43, -0.51, 42.92], [-5.43, -0.51, 40.57], [-0.16, 4.98, 39.7], [-0.16, 4.98, 37.35], [-1.21, 3.15, 36.48], [-1.23, 3.16, 34.15], [-5.46, -0.52, 33.27], [-5.51, -0.58, 30.94], [-0.13, 4.94, 29.89], [-1.21, 3.15, 54.9], [-1.22, -0.51, 53.41], [-5.44, 3.15, 52.56], [-5.43, 3.15, 50.22], [-0.16, 1.32, 49.35], [-0.16, 1.32, 47.01], [-1.21, -0.51, 46.14], [-1.21, -0.51, 43.79], [-5.43, 3.15, 42.92], [-5.43, 3.15, 40.57], [-0.16, 1.32, 39.7], [-0.16, 1.32, 37.35], [-1.21, -0.51, 36.48], [-1.2, -0.5, 34.14], [-5.44, 3.13, 33.23], [-5.4, 3.13, 30.88], [-0.25, 1.23, 29.97], [-1.21, -0.51, 54.9]], "largest_force_eV_per_A": 0.019}, "notes_on_the_results": {"warnings": ["The slab of Si carries a field, by which its levels are put 0.20 eV higher at the interface than in its middle. The values are less sure for that.", "Alone, the slab of Si has states deep in its gap, as a face that isn't fully reconstructed does. Its bare levels, the dipole and the work may therefore be far from a real surface's, and so may the line-up where the crystals hardly bond.", "The joined cell has next to no gap in r²SCAN, so the offsets depend on how the states there are filled.", "Alone, the slab of Si has rearranged, moving an atom of Si by 1.2 Å. Its bare levels are that slab's, and the work is measured against it."]}, "run_times": ["structure search with the learned potential PET-MAD and D3 (140 atoms): 221 s on 16 vCPUs (Intel Xeon).", "r²SCAN+rVV10 potentials and edges of a bulk crystal in our DFT code, 2 runs (2 to 8 atoms): 4 to 5 s each on 16 vCPUs (AMD EPYC, Intel Xeon).", "HSE06 band edges of a bulk crystal in our DFT code, 2 runs (2 to 8 atoms): 5 to 6 s each on 16 vCPUs (AMD EPYC, Intel Xeon).", "r²SCAN+rVV10 relaxation of a slab in our DFT code, 3 runs (68 to 140 atoms): 64 to 669 s each on 16 vCPUs (Intel Xeon).", "r²SCAN+rVV10 single point of a slab in our DFT code, 3 runs (68 to 140 atoms): 30 to 142 s each on 16 vCPUs (Intel Xeon)."]}